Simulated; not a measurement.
{"series": "The ideal strength of C54 crystals in tension along [1 0 0]", "what_changes": "the crystal", "about": "These values are gathered from the members' own records, and the series may have further members that aren't given here. A pair of members is compared in the methods that have both. The methods disagree on it if two put it in opposite orders, each by more than any stated margin, and it's otherwise too close to tell if one is within that margin. Signs are counted likewise. A percentage is null where the mean size is within the margin. Agreement between methods doesn't show that they're right.", "quantities": [{"quantity": "the peak stress, in GPa", "methods_and_checks": [{"for": ["C54 TiSi2"], "about": "The ideal strength is the first peak of the true stress against the engineering strain, along a path that keeps the cell's periodicity and the symmetry that the load leaves. It is an upper bound for a crystal with no defects, and real ones usually fail far below it. Each functional followed its own path in VASP 6.6.1 (a patched build). On the cases calculated so far, the main method missed its check against published measurements, most of them taken from abstracts or at second hand: the limit in tension should be at least the strength of the best whiskers, nanowires and sheets, and was 2.4 times that at the median of 31 axes. But it was over 10% below in 5, mostly fcc metals along [1 1 0], whose measurements are themselves doubtful. Over all, the order was right in 84% of the pairs whose measurements differ by over 30%."}, {"for": ["C54 RuAl2"], "about": "The ideal strength is the first peak of the true stress against the engineering strain, along a path that keeps the cell's periodicity and the symmetry that the load leaves. It is an upper bound for a crystal with no defects, and real ones usually fail far below it. Each functional followed its own path in VASP 6.6.1 (a patched build), but any value of HSE06's is an estimate from a single point. On the cases calculated so far, the main method missed its check against published measurements, most of them taken from abstracts or at second hand: the limit in tension should be at least the strength of the best whiskers, nanowires and sheets, and was 2.4 times that at the median of 31 axes. But it was over 10% below in 5, mostly fcc metals along [1 1 0], whose measurements are themselves doubtful. Over all, the order was right in 84% of the pairs whose measurements differ by over 30%."}], "members": [{"member": "C54 TiSi2", "r2SCAN": 20.8, "PBEsol": 24.0, "RPBE": 19.3}, {"member": "C54 RuAl2", "note": "In r²SCAN the path becomes unstable at about 12.9% strain and 23.5 GPa, which is 85% of its highest stress, by a soft phonon at q = (0, 0.667, 0). Beyond that the crystal would leave this path. It may fail there, or turn into a less symmetric form that carries more, which wasn't followed.", "r2SCAN": 27.8, "PBEsol": 26.4, "RPBE": 23.4, "HSE06": 28.8}], "agreement": {"margin": 0.2, "all methods": {"on_each_member's_sign": {"agree": 2, "disagree": 0}, "on_each_pair's_order": {"agree": 1, "disagree": 0}}, "PBEsol against r2SCAN": {"on_each_member's_sign": {"agree": 2, "disagree": 0}, "on_each_pair's_order": {"agree": 1, "disagree": 0}, "mean_difference": 0.9, "mean_absolute_difference_as_percent_of_the_mean_size": 9.5, "mean_absolute_difference_in_changes_between_members_as_percent_of_their_mean_size": 65.7}, "RPBE against r2SCAN": {"on_each_member's_sign": {"agree": 2, "disagree": 0}, "on_each_pair's_order": {"agree": 1, "disagree": 0}, "mean_difference": -2.95, "mean_absolute_difference_as_percent_of_the_mean_size": 12.1, "mean_absolute_difference_in_changes_between_members_as_percent_of_their_mean_size": 41.4}}}, {"quantity": "the strain at the peak, in per cent", "methods_and_checks": [{"for": ["C54 TiSi2"], "about": "The ideal strength is the first peak of the true stress against the engineering strain, along a path that keeps the cell's periodicity and the symmetry that the load leaves. It is an upper bound for a crystal with no defects, and real ones usually fail far below it. Each functional followed its own path in VASP 6.6.1 (a patched build). On the cases calculated so far, the main method missed its check against published measurements, most of them taken from abstracts or at second hand: the limit in tension should be at least the strength of the best whiskers, nanowires and sheets, and was 2.4 times that at the median of 31 axes. But it was over 10% below in 5, mostly fcc metals along [1 1 0], whose measurements are themselves doubtful. Over all, the order was right in 84% of the pairs whose measurements differ by over 30%."}, {"for": ["C54 RuAl2"], "about": "The ideal strength is the first peak of the true stress against the engineering strain, along a path that keeps the cell's periodicity and the symmetry that the load leaves. It is an upper bound for a crystal with no defects, and real ones usually fail far below it. Each functional followed its own path in VASP 6.6.1 (a patched build), but any value of HSE06's is an estimate from a single point. On the cases calculated so far, the main method missed its check against published measurements, most of them taken from abstracts or at second hand: the limit in tension should be at least the strength of the best whiskers, nanowires and sheets, and was 2.4 times that at the median of 31 axes. But it was over 10% below in 5, mostly fcc metals along [1 1 0], whose measurements are themselves doubtful. Over all, the order was right in 84% of the pairs whose measurements differ by over 30%."}], "members": [{"member": "C54 TiSi2", "r2SCAN": 11.2, "PBEsol": 13.2, "RPBE": 11.6}, {"member": "C54 RuAl2", "note": "In r²SCAN the path becomes unstable at about 12.9% strain and 23.5 GPa, which is 85% of its highest stress, by a soft phonon at q = (0, 0.667, 0). Beyond that the crystal would leave this path. It may fail there, or turn into a less symmetric form that carries more, which wasn't followed.", "r2SCAN": 25.0, "PBEsol": 25.0, "RPBE": 25.0}], "agreement": {"margin": 2.0, "all methods": {"on_each_member's_sign": {"agree": 2, "disagree": 0}, "on_each_pair's_order": {"agree": 1, "disagree": 0}}, "PBEsol against r2SCAN": {"on_each_member's_sign": {"agree": 2, "disagree": 0}, "on_each_pair's_order": {"agree": 1, "disagree": 0}, "mean_difference": 1.0, "mean_absolute_difference_as_percent_of_the_mean_size": 5.5, "mean_absolute_difference_in_changes_between_members_as_percent_of_their_mean_size": 14.5}, "RPBE against r2SCAN": {"on_each_member's_sign": {"agree": 2, "disagree": 0}, "on_each_pair's_order": {"agree": 1, "disagree": 0}, "mean_difference": 0.2, "mean_absolute_difference_as_percent_of_the_mean_size": 1.1, "mean_absolute_difference_in_changes_between_members_as_percent_of_their_mean_size": 2.9}}}]}